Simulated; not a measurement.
{"formula": "GdAg3P2S8", "space_group": "C2/c", "property": "orbital make-up of the electronic states", "method": {"name": "r²SCAN, with Löwdin's projections of the states", "program": "our DFT code", "known_error": "In our tests on 61 crystals, our DFT code and VASP agreed within 0.05 eV on a centre and 1 point on a share nine times in ten, but another choice of orbitals often changes a share by 10 to 60% of itself, and typically moves a centre by 0.1 eV, or by 0.3 for an early metal's d and 0.7 for a metal's p."}, "notes": ["Our DFT code projects the states on free atoms' orbitals, made orthogonal by Löwdin's method, and our own script averages over energy, so counts and shares are approximate.", "A shell's centre is the mean energy of the middle 80% of its filled states, over all its element's atoms, and its marks are the means around their 10% and 90% points. Its count includes its share of the bonds, so a formally empty shell has one too.", "r²SCAN puts Gd's filled 4f states about 3 eV too high, and its empty ones too low.", "Energies are from the valence-band top, and states are counted down to −12 eV, or −17 for Gd 5d, P 3p and S 3p. A shell may have gaps between its marks, so its centre is a mean and needn't be a level. Weight in a distant band can pull a mark far out, and the centre too.", "The shares of the highest filled and the lowest empty state are means over any states that are degenerate with them. Those within 0.3 eV can differ, since a flatter band nearby can outweigh that state.", "The rest of the states lies in shells that aren't named, such as most elements' outer s, or in no orbital, as between the atoms. Most metals' empty p shells aren't projected on, so their neighbours' counts and shares take in part of that weight.", "The d shell of Gd is wide enough to take in part of the neighbours' states, so its weight in the filled states can be too high.", "These states are calculated without spin–orbit coupling, which would split Gd 4f.", "The remaining notes are on the crystal's structure and ground state.", "The gap in r²SCAN is typically 20 to 30% too narrow, by our tests.", "r²SCAN can choose the wrong magnetic order, or give one to a crystal that really has none."], "caution": "The crystal's structure or ground state is in some doubt; see the notes after the results.", "structure": {"cell": {"a": 17.014, "b": 9.308, "c": 9.483, "beta": 123.32}, "sites": [["Ag", "4e", 0, 0.0694, 0.25], ["Ag", "8f", 0.1506, 0.1133, 0.773], ["Gd", "4e", 0, 0.4656, 0.25], ["P", "8f", 0.0986, 0.2563, 0.0677], ["S", "8f", 0.0415, 0.3209, 0.5788], ["S", "8f", 0.1252, 0.0524, 0.0219], ["S", "8f", 0.136, 0.261, 0.312], ["S", "8f", 0.1691, 0.4047, 0.0205]], "relaxed_in": "r²SCAN", "starting_structure": "a guess, made by putting other elements into another crystal's structure, and relaxing or resizing it with learned potentials"}, "values": {"filled_shells": {"Ag 4d": {"electrons_per_atom": 9.9, "centre_eV": -3.06, "lower_mark_eV": -4.3, "upper_mark_eV": -1.4}, "Gd 5d": {"electrons_per_atom": 1.8, "centre_eV": null, "lower_mark_eV": null, "upper_mark_eV": -1.0}, "Gd 4f": {"electrons_per_atom": 7.1, "centre_eV": -4.86, "lower_mark_eV": -4.9, "upper_mark_eV": -4.8}, "P 3p": {"electrons_per_atom": 2.8, "centre_eV": null, "lower_mark_eV": null, "upper_mark_eV": -4.1}, "S 3p": {"electrons_per_atom": 4.6, "centre_eV": -2.91, "lower_mark_eV": -6.2, "upper_mark_eV": -0.7}}, "shares_within_0.3_eV_of_the_valence_band_top_percent": {"S 3p": 71, "Ag 4d": 23, "Gd 5d": 1, "P 3p": 1, "the rest": 3}, "shares_within_0.3_eV_of_the_conduction_band_bottom_percent": {"Gd 4f": 89, "Gd 5d": 3, "S 3p": 3, "P 3p": 1, "the rest": 4}, "shares_of_the_highest_filled_state_percent": {"S 3p": 75, "Ag 4d": 22, "P 3p": 1, "the rest": 2}, "shares_of_the_lowest_empty_state_percent": {"Gd 4f": 89, "S 3p": 3, "P 3p": 1, "the rest": 7}, "other_spins_edge_below_the_valence_band_top_eV": 0.02, "other_spins_edge_above_the_conduction_band_bottom_eV": 0.07, "top_and_bottom_have_opposite_spins": true}, "ground_state": {"method": "r²SCAN", "program": "our DFT code", "energy_above_hull_meV_per_atom": 0, "magnetic_order": "ferromagnetic", "kind_of_order_is_decided_in_this_method": false}, "notes_on_the_results": {"notes": ["Part of Gd 5d lies far down, among the s bands, which pull its lower mark down to −12.5 eV, and can pull its centre too, which comes out at −3.87 eV, so neither is given as a value.", "Part of P 3p lies far down, among the s bands, which pull its lower mark down to −13.3 eV, and can pull its centre too, which comes out at −8.07 eV, so neither is given as a value.", "The remaining notes are on the crystal's structure and ground state.", "The magnetic order is undecided, since the lowest states are too close to rank with confidence."]}, "run_times": {"this_property": ["Our DFT code, r²SCAN single point with density of states (28 atoms, 4×4×4 k-mesh, 448-point k-mesh for the density of states, spin-polarised): 5.0 min on 16 vCPUs (Intel Xeon)."]}}